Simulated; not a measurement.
{"series": "Thermal ALD on Mo(110) from Mo(C6H6)(CO)3", "what_changes": "the co-reactant", "about": "These values are gathered from the members' own records, and the series may have further members that aren't given here. A pair of members is compared in the methods that have both. The methods disagree on it if two put it in opposite orders, each by more than any stated margin, and it's otherwise too close to tell if one is within that margin. Signs are counted likewise. A percentage is null where the mean size is within the margin. Agreement between methods doesn't show that they're right.", "quantities": [{"quantity": "the lowest temperature at which the film grows, limited or not, in K", "methods_and_checks": ["Our own mean-field simulations of thermal ALD on one face of the film, every 25 °C from 50 to 650 °C, with rate constants from plane-wave DFT: rev-vdW-DF2's structures and vibrations, and each functional's single points. Doses are 10 Pa of the precursor for 2 s and 100 Pa of each co-reactant for 10 s. optB88-vdW is close kin to rev-vdW-DF2, and RPBE has no dispersion, which can give a molecule a false barrier to landing. The model has only the film's own surface and buries free carbon only where a quantity says so, so it can miss the decomposition that ends a real window. It assumes that by-products never return, so that an uphill cycle can run, that a dose of Si or B limits itself, and that just one layer of a compound film can react in a cycle, and mixes freely. It also assumes that H and a co-reactant's own species don't crowd the precursor's, though in DFT's layers they do. Many windows rest on that, so a note gives rev-vdW-DF2's value with shared crowding where it differs. Each cycle has its own list of steps, whose choice can change a carbon-bearing precursor's growth hundreds of times, and decide whether there is any. A full layer can jam, since a step's products need their whole size in it, which can give a false lack of growth. Growth can be very sensitive to those sizes: making one residue 7% smaller cut one cycle's a hundredfold, and giving fragments that differ only in H their own sizes, in place of one, moved some onsets by over 200 K, in several functionals alike. Growth counts as the film's where it's near its composition, the precursor doesn't go on depositing with its residues, and no one foreign solid stays favoured, with over one atom a nm² of its foreign elements on the face, through all the doses (in unlimited growth, the precursor's) of the last cycle, or of most of the last ones where they swing. One usually is after some dose, so a real film may be impure. Growth doesn't count as self-limited where a longer dose of the precursor, or of a co-reactant with Al or Zn, was found to raise the deposit steeply, to several layers. All four functionals put every checked deposition from a halide, a carbonyl or RuO4 too far uphill, by about half of its enthalpy's mean size, so a lack of growth, or etching, may be false even where they agree. This model missed our pass mark against published processes (70% of each outcome right, and temperatures within 50 K, better than guessing their median and 75% in order). So did an earlier version, whose cases guided its changes. It ran at its own doses, on flat faces, and is fitted to no case, but wasn't built blind to any. Growth counted, self-limited or not, at any temperature that the paper tried, unless one foreign solid stayed favoured. The figures are rev-vdW-DF2's. Its new cases are too few for a pass. Of 6 processes that grew the metal, it grew it in 3, but all of those are just old cases with one more dose. In 6 that grew an oxide or a nitride, it grew no metal, but nothing else either. For 7 precursors, its temperatures of decomposition were a mean 219 K from the published ones (42% of the absolute temperature; +162 K with its sign), or 120 K (23%; +40 K) if their carbon can become graphite, against 85 K for guessing their median. Many of the published ones are only upper bounds, and one is disputed. On the old cases, which are no test of the changes, it grew the metal in 19 of the 24 that did (RPBE in 4, and rev-vdW-DF2 in 2 if every adsorbate crowds every other), and wrongly in 3 of the 11 that didn't. It was off by 78 K (16%; +58 K) in 18 lowest reported temperatures of growth, against 47 K for guessing, and by 267 K (50%; +255 K) in 8 of decomposition, or 126 K (24%; +37 K) with graphite, against 86 K. Temperatures outside 50 to 650 °C count as those ends, and without graphite 9 of the 15 precursors didn't decompose below 650 °C. Most of the processes that grew the metal burn the ligands of Ru, Rh or Ir, and none confirms the model's growth from a chloride, or of a silicide or an aluminide. The model also missed our pass mark on published processes for Co, Cu, Ni, Pt, W and four nitrides, with no silicide or aluminide among them. They were listed beforehand, but the model was then changed after runs on closely related cycles, and a few weren't calculated. In rev-vdW-DF2 it grew the metal in 13 of 15 that did (7 if every adsorbate crowds every other, and 4 in RPBE), though two of those were only a Cu precursor's own decomposition. The count stayed at 13 until more of nitrogen's steps were added, which made it 14, but that came after these results had been seen, so the gain is no test. It grew the metal in just 2 of 12 more that had been set aside as poorer tests. It grew a conducting nitride in 2 of 10 that did, and only from 450 °C. Of 28 that gave an oxide, another nitride or nothing, it wrongly grew the conductor in 11 (4 with that crowding), and nothing in 14. With O₂ or O₃ as the only co-reactant, all 12 processes of Co, Cu, Ni and W really gave oxides, but it gave the metal in 7. It was off by a mean 122 K (23% of the absolute temperature; +89 K with its sign) in 11 lowest reported temperatures of growth, most of all on the nitrides, against 79 K for guessing their median. In 11 temperatures of decomposition, many only bounds and none on Cu or Ni, it was off by 264 K (51%; +264 K), or 135 K (26%; +84 K) with graphite, against 66 K. Those figures count as 650 °C the 2 that didn't grow below that, and the 7 that didn't decompose (1 with graphite)."], "members": [{"member": "(CH3)2NNH2", "note": "None up to 923 K in rev-vdW-DF2, r²SCAN+rVV10, optB88-vdW and RPBE. In optB88-vdW it may lie at a temperature above 673 K whose equations couldn't be integrated. The cycles already deposit from 373 K in RPBE (solid C), and only the favouring of that solid keeps this from counting. How much of it would form wasn't calculated. The precursor's carbon has no sink in the model's main runs, so any that stays shuts the face, and limits the growth by assumption. A lack of deposition by the precursor alone, or a window's upper end, is therefore no sign that it's stable. In the other limit, if its carbon can also become graphite with no barrier, which may be too easy, the precursor alone first goes on depositing at 225 °C in rev-vdW-DF2. Only bare C atoms and chains become graphite, so any other fragments can jam the face, and delay that by over 100 K. Growth counts as self-limited at 425 °C in RPBE, though it's unlimited at a lower temperature. Only thresholds tell the two apart, so it may still rise in step with the dose."}, {"member": "(CH3)3CNH2", "note": "None up to 923 K in rev-vdW-DF2, r²SCAN+rVV10, optB88-vdW and RPBE. In optB88-vdW it may lie at a temperature above 673 K whose equations couldn't be integrated. The cycles already deposit from 373 K in RPBE (solid C), and only the favouring of that solid keeps this from counting. How much of it would form wasn't calculated. The precursor's carbon has no sink in the model's main runs, so any that stays shuts the face, and limits the growth by assumption. A lack of deposition by the precursor alone, or a window's upper end, is therefore no sign that it's stable. In the other limit, if its carbon can also become graphite with no barrier, which may be too easy, the precursor alone first goes on depositing at 225 °C in rev-vdW-DF2. Only bare C atoms and chains become graphite, so any other fragments can jam the face, and delay that by over 100 K. Growth counts as self-limited at 425 to 450 °C in optB88-vdW; 200 to 325 and 425 °C in RPBE, though it's unlimited at a lower temperature. Only thresholds tell the two apart, so it may still rise in step with the dose."}, {"member": "CH3CH(CH3)OH", "note": "None up to 923 K in rev-vdW-DF2, r²SCAN+rVV10, optB88-vdW and RPBE. In optB88-vdW it may lie at a temperature above 673 K whose equations couldn't be integrated. The cycles already deposit from 373 K in RPBE (solid Mo2C), and only the favouring of that solid keeps this from counting. How much of it would form wasn't calculated. The precursor's carbon has no sink in the model's main runs, so any that stays shuts the face, and limits the growth by assumption. A lack of deposition by the precursor alone, or a window's upper end, is therefore no sign that it's stable. In the other limit, if its carbon can also become graphite with no barrier, which may be too easy, the precursor alone first goes on depositing at 225 °C in rev-vdW-DF2. Only bare C atoms and chains become graphite, so any other fragments can jam the face, and delay that by over 100 K. Growth counts as self-limited at 425, 500 to 525 and 575 to 600 °C in optB88-vdW; 200 to 325 °C in RPBE, though it's unlimited at a lower temperature. Only thresholds tell the two apart, so it may still rise in step with the dose."}, {"member": "CH3CH2I and then H2", "note": "None up to 923 K in rev-vdW-DF2, r²SCAN+rVV10, optB88-vdW and RPBE. In optB88-vdW it may lie at a temperature above 673 K whose equations couldn't be integrated. The cycles already deposit from 373 K in RPBE (solid C), and only the favouring of that solid keeps this from counting. How much of it would form wasn't calculated. The precursor's carbon has no sink in the model's main runs, so any that stays shuts the face, and limits the growth by assumption. A lack of deposition by the precursor alone, or a window's upper end, is therefore no sign that it's stable. In the other limit, if its carbon can also become graphite with no barrier, which may be too easy, the precursor alone first goes on depositing at 225 °C in rev-vdW-DF2. Only bare C atoms and chains become graphite, so any other fragments can jam the face, and delay that by over 100 K. Growth counts as self-limited at 200 to 225 and 325 to 650 °C in RPBE, though it's unlimited at a lower temperature. Only thresholds tell the two apart, so it may still rise in step with the dose."}, {"member": "CH3CH2OH", "note": "None up to 923 K in rev-vdW-DF2, r²SCAN+rVV10, optB88-vdW and RPBE. In optB88-vdW it may lie at a temperature above 673 K whose equations couldn't be integrated. The cycles already deposit from 373 K in RPBE (solid C), and only the favouring of that solid keeps this from counting. How much of it would form wasn't calculated. The precursor's carbon has no sink in the model's main runs, so any that stays shuts the face, and limits the growth by assumption. A lack of deposition by the precursor alone, or a window's upper end, is therefore no sign that it's stable. In the other limit, if its carbon can also become graphite with no barrier, which may be too easy, the precursor alone first goes on depositing at 225 °C in rev-vdW-DF2. Only bare C atoms and chains become graphite, so any other fragments can jam the face, and delay that by over 100 K. Growth counts as self-limited at 200 to 275 °C in RPBE, though it's unlimited at a lower temperature. Only thresholds tell the two apart, so it may still rise in step with the dose."}, {"member": "CH3OH", "note": "None up to 923 K in rev-vdW-DF2, r²SCAN+rVV10, optB88-vdW and RPBE. In optB88-vdW it may lie at a temperature above 673 K whose equations couldn't be integrated. The cycles already deposit from 373 K in RPBE (solid C), and only the favouring of that solid keeps this from counting. How much of it would form wasn't calculated. The precursor's carbon has no sink in the model's main runs, so any that stays shuts the face, and limits the growth by assumption. A lack of deposition by the precursor alone, or a window's upper end, is therefore no sign that it's stable. In the other limit, if its carbon can also become graphite with no barrier, which may be too easy, the precursor alone first goes on depositing at 225 °C in rev-vdW-DF2. Only bare C atoms and chains become graphite, so any other fragments can jam the face, and delay that by over 100 K. Growth counts as self-limited at 200, 325 and 600 to 650 °C in RPBE, though it's unlimited at a lower temperature. Only thresholds tell the two apart, so it may still rise in step with the dose. Near or below the simulated amounts of C*, DFT's layers rebuild the face or react, so their saturation is unsure, and a real face may go on reacting."}, {"member": "H2", "note": "None up to 923 K in rev-vdW-DF2, r²SCAN+rVV10, optB88-vdW and RPBE. In optB88-vdW it may lie at a temperature above 673 K whose equations couldn't be integrated. The cycles already deposit from 473 K in optB88-vdW (solid MoC) and 373 K in RPBE (solid C), and only the favouring of that solid keeps this from counting. How much of it would form wasn't calculated. The precursor's carbon has no sink in the model's main runs, so any that stays shuts the face, and limits the growth by assumption. A lack of deposition by the precursor alone, or a window's upper end, is therefore no sign that it's stable. In the other limit, if its carbon can also become graphite with no barrier, which may be too easy, the precursor alone first goes on depositing at 225 °C in rev-vdW-DF2. Only bare C atoms and chains become graphite, so any other fragments can jam the face, and delay that by over 100 K. Growth counts as self-limited at 175 to 650 °C in RPBE, though it's unlimited at a lower temperature. Only thresholds tell the two apart, so it may still rise in step with the dose. At 325 to 375 °C in r²SCAN+rVV10 the cycles don't settle, but swing, and their mean is given. Such swings need the model's uniform layer, and may not be real."}, {"member": "H2O", "note": "None up to 923 K in rev-vdW-DF2, r²SCAN+rVV10, optB88-vdW and RPBE. In optB88-vdW it may lie at a temperature above 673 K whose equations couldn't be integrated. The cycles already deposit from 598 K in rev-vdW-DF2 (solid MoC), 648 K in optB88-vdW (solid C) and 373 K in RPBE (solid Mo2C), and only the favouring of that solid keeps this from counting. How much of it would form wasn't calculated. The precursor's carbon has no sink in the model's main runs, so any that stays shuts the face, and limits the growth by assumption. A lack of deposition by the precursor alone, or a window's upper end, is therefore no sign that it's stable. In the other limit, if its carbon can also become graphite with no barrier, which may be too easy, the precursor alone first goes on depositing at 225 °C in rev-vdW-DF2. Only bare C atoms and chains become graphite, so any other fragments can jam the face, and delay that by over 100 K. Growth counts as self-limited at 450 to 500 °C in rev-vdW-DF2; 175 to 450 and 650 °C in RPBE, though it's unlimited at a lower temperature. Only thresholds tell the two apart, so it may still rise in step with the dose. Growth counts as self-limited at 450 to 525 °C in r²SCAN+rVV10, but may not be saturated, since at up to 100 K less the deposit rises steeply with a longer dose. At 275 and 350 °C in r²SCAN+rVV10 the cycles don't settle, but swing, and their mean is given. Such swings need the model's uniform layer, and may not be real. Near or below the simulated amounts of O*, DFT's layers rebuild the face or react, so their saturation is unsure, and a real face may go on reacting."}, {"member": "H2O2", "note": "None up to 923 K in rev-vdW-DF2, r²SCAN+rVV10 and optB88-vdW. In optB88-vdW it may lie at a temperature above 673 K whose equations couldn't be integrated. The cycles already deposit from 623 K in rev-vdW-DF2 (solid MoO2), 548 K in r²SCAN+rVV10 (solid MoO2) and 498 K in optB88-vdW (solid MoO2), and only the favouring of that solid keeps this from counting. How much of it would form wasn't calculated. At 350 °C in rev-vdW-DF2 the deposit rises in step with the precursor's dose, though the precursor alone deposits almost nothing. That run has only the shared steps, and may crowd the precursor's own O, N or Si differently, so either result may be false. The precursor's carbon has no sink in the model's main runs, so any that stays shuts the face, and limits the growth by assumption. A lack of deposition by the precursor alone, or a window's upper end, is therefore no sign that it's stable. In the other limit, if its carbon can also become graphite with no barrier, which may be too easy, the precursor alone first goes on depositing at 225 °C in rev-vdW-DF2. Only bare C atoms and chains become graphite, so any other fragments can jam the face, and delay that by over 100 K. Growth counts as self-limited at 650 °C in RPBE, though it's unlimited at a lower temperature. Only thresholds tell the two apart, so it may still rise in step with the dose. Near or below the simulated amounts of O*, DFT's layers rebuild the face or react, so their saturation is unsure, and a real face may go on reacting.", "RPBE": 423.0}, {"member": "HCHO", "note": "None up to 923 K in rev-vdW-DF2, r²SCAN+rVV10, optB88-vdW and RPBE. In optB88-vdW it may lie at a temperature above 673 K whose equations couldn't be integrated. The cycles already deposit from 773 K in optB88-vdW (solid C), and only the favouring of that solid keeps this from counting. How much of it would form wasn't calculated. The precursor's carbon has no sink in the model's main runs, so any that stays shuts the face, and limits the growth by assumption. A lack of deposition by the precursor alone, or a window's upper end, is therefore no sign that it's stable. In the other limit, if its carbon can also become graphite with no barrier, which may be too easy, the precursor alone first goes on depositing at 225 °C in rev-vdW-DF2. Only bare C atoms and chains become graphite, so any other fragments can jam the face, and delay that by over 100 K. Growth counts as self-limited at 575 to 650 °C in r²SCAN+rVV10, but may not be saturated, since at up to 100 K less the deposit rises steeply with a longer dose. Near or below the simulated amounts of O*, DFT's layers rebuild the face or react, so their saturation is unsure, and a real face may go on reacting."}, {"member": "HCOOH", "note": "None up to 923 K in r²SCAN+rVV10, optB88-vdW and RPBE. In optB88-vdW it may lie at a temperature above 673 K whose equations couldn't be integrated. With shared crowding, none. The cycles already deposit from 473 K in rev-vdW-DF2 (solid MoC), 498 K in r²SCAN+rVV10 (solid MoC), 448 K in optB88-vdW (solid C) and 323 K in RPBE (solid Mo2C), and only the favouring of that solid keeps this from counting. How much of it would form wasn't calculated. At 350 °C rev-vdW-DF2 favours solid C after Mo(C6H6)(CO)3, by 0.48 eV an atom; and MoO2 after HCOOH, by 0.63 eV an atom. The model keeps such atoms on top, for another dose to remove, so a real film may be less pure, or that solid. The precursor's carbon has no sink in the model's main runs, so any that stays shuts the face, and limits the growth by assumption. A lack of deposition by the precursor alone, or a window's upper end, is therefore no sign that it's stable. In the other limit, if its carbon can also become graphite with no barrier, which may be too easy, the precursor alone first goes on depositing at 225 °C in rev-vdW-DF2. Only bare C atoms and chains become graphite, so any other fragments can jam the face, and delay that by over 100 K. Growth counts as self-limited at 425 to 500 °C in rev-vdW-DF2; 175, 225 to 275 and 650 °C in RPBE, though it's unlimited at a lower temperature. Only thresholds tell the two apart, so it may still rise in step with the dose. Growth counts as self-limited at 450 to 525 °C in r²SCAN+rVV10, but may not be saturated, since at up to 100 K less the deposit rises steeply with a longer dose. At 200 °C in rev-vdW-DF2; 225 °C in r²SCAN+rVV10; 175 °C in optB88-vdW the cycles don't settle, but swing, and their mean is given. Such swings need the model's uniform layer, and may not be real. Near or below the simulated amounts of O*, DFT's layers rebuild the face or react, so their saturation is unsure, and a real face may go on reacting.", "rev-vdW-DF2": 598.0}, {"member": "HI and then H2", "note": "None up to 923 K in rev-vdW-DF2, r²SCAN+rVV10, optB88-vdW and RPBE. In optB88-vdW it may lie at a temperature above 673 K whose equations couldn't be integrated. The cycles already deposit from 373 K in RPBE (solid C), and only the favouring of that solid keeps this from counting. How much of it would form wasn't calculated. The precursor's carbon has no sink in the model's main runs, so any that stays shuts the face, and limits the growth by assumption. A lack of deposition by the precursor alone, or a window's upper end, is therefore no sign that it's stable. In the other limit, if its carbon can also become graphite with no barrier, which may be too easy, the precursor alone first goes on depositing at 225 °C in rev-vdW-DF2. Only bare C atoms and chains become graphite, so any other fragments can jam the face, and delay that by over 100 K. Growth counts as self-limited at 350 to 525 and 575 to 650 °C in optB88-vdW; 175 to 650 °C in RPBE, though it's unlimited at a lower temperature. Only thresholds tell the two apart, so it may still rise in step with the dose. At 375 °C in r²SCAN+rVV10 the cycles don't settle, but swing, and their mean is given. Such swings need the model's uniform layer, and may not be real."}, {"member": "N2H4", "note": "None up to 923 K in rev-vdW-DF2, r²SCAN+rVV10, optB88-vdW and RPBE. In optB88-vdW it may lie at a temperature above 673 K whose equations couldn't be integrated. The cycles already deposit from 723 K in optB88-vdW (solid C) and 373 K in RPBE (solid C), and only the favouring of that solid keeps this from counting. How much of it would form wasn't calculated. The precursor's carbon has no sink in the model's main runs, so any that stays shuts the face, and limits the growth by assumption. A lack of deposition by the precursor alone, or a window's upper end, is therefore no sign that it's stable. In the other limit, if its carbon can also become graphite with no barrier, which may be too easy, the precursor alone first goes on depositing at 225 °C in rev-vdW-DF2. Only bare C atoms and chains become graphite, so any other fragments can jam the face, and delay that by over 100 K. Growth counts as self-limited at 500 to 650 °C in rev-vdW-DF2; 575 to 650 °C in r²SCAN+rVV10; 200 to 650 °C in RPBE, though it's unlimited at a lower temperature. Only thresholds tell the two apart, so it may still rise in step with the dose. Growth counts as self-limited at 475 °C in r²SCAN+rVV10, but may not be saturated, since at up to 100 K less the deposit rises steeply with a longer dose. Near or below the simulated amounts of NH* and N*, DFT's layers rebuild the face or react, so their saturation is unsure, and a real face may go on reacting."}, {"member": "N2O", "note": "None up to 923 K in rev-vdW-DF2, r²SCAN+rVV10 and optB88-vdW. In optB88-vdW it may lie at a temperature above 673 K whose equations couldn't be integrated. The cycles already deposit from 623 K in rev-vdW-DF2 (solid MoO2), 548 K in r²SCAN+rVV10 (solid MoO2) and 498 K in optB88-vdW (solid MoO2), and only the favouring of that solid keeps this from counting. How much of it would form wasn't calculated. At 350 °C in rev-vdW-DF2 the deposit rises in step with the precursor's dose, though the precursor alone deposits almost nothing. That run has only the shared steps, and may crowd the precursor's own O, N or Si differently, so either result may be false. The precursor's carbon has no sink in the model's main runs, so any that stays shuts the face, and limits the growth by assumption. A lack of deposition by the precursor alone, or a window's upper end, is therefore no sign that it's stable. In the other limit, if its carbon can also become graphite with no barrier, which may be too easy, the precursor alone first goes on depositing at 225 °C in rev-vdW-DF2. Only bare C atoms and chains become graphite, so any other fragments can jam the face, and delay that by over 100 K. Growth counts as self-limited at 650 °C in RPBE, though it's unlimited at a lower temperature. Only thresholds tell the two apart, so it may still rise in step with the dose. Near or below the simulated amounts of O*, DFT's layers rebuild the face or react, so their saturation is unsure, and a real face may go on reacting.", "RPBE": 423.0}, {"member": "NH3", "note": "None up to 923 K in rev-vdW-DF2, r²SCAN+rVV10, optB88-vdW and RPBE. In optB88-vdW it may lie at a temperature above 673 K whose equations couldn't be integrated. The cycles already deposit from 798 K in optB88-vdW (solid C) and 373 K in RPBE (solid C), and only the favouring of that solid keeps this from counting. How much of it would form wasn't calculated. The precursor's carbon has no sink in the model's main runs, so any that stays shuts the face, and limits the growth by assumption. A lack of deposition by the precursor alone, or a window's upper end, is therefore no sign that it's stable. In the other limit, if its carbon can also become graphite with no barrier, which may be too easy, the precursor alone first goes on depositing at 225 °C in rev-vdW-DF2. Only bare C atoms and chains become graphite, so any other fragments can jam the face, and delay that by over 100 K. Growth counts as self-limited at 650 °C in optB88-vdW; 200 to 325 and 425 to 650 °C in RPBE, though it's unlimited at a lower temperature. Only thresholds tell the two apart, so it may still rise in step with the dose."}, {"member": "NH3 and then H2", "note": "None up to 923 K in rev-vdW-DF2, r²SCAN+rVV10, optB88-vdW and RPBE. In optB88-vdW it may lie at a temperature above 673 K whose equations couldn't be integrated. The cycles already deposit from 623 K in rev-vdW-DF2 (solid MoC), 773 K in optB88-vdW (solid C) and 373 K in RPBE (solid C), and only the favouring of that solid keeps this from counting. How much of it would form wasn't calculated. The precursor's carbon has no sink in the model's main runs, so any that stays shuts the face, and limits the growth by assumption. A lack of deposition by the precursor alone, or a window's upper end, is therefore no sign that it's stable. In the other limit, if its carbon can also become graphite with no barrier, which may be too easy, the precursor alone first goes on depositing at 225 °C in rev-vdW-DF2. Only bare C atoms and chains become graphite, so any other fragments can jam the face, and delay that by over 100 K. Growth counts as self-limited at 650 °C in optB88-vdW; 175 to 650 °C in RPBE, though it's unlimited at a lower temperature. Only thresholds tell the two apart, so it may still rise in step with the dose."}, {"member": "O2", "note": "None up to 923 K in rev-vdW-DF2, r²SCAN+rVV10 and optB88-vdW. In optB88-vdW it may lie at a temperature above 673 K whose equations couldn't be integrated. The cycles already deposit from 623 K in rev-vdW-DF2 (solid MoO2), 548 K in r²SCAN+rVV10 (solid MoO2) and 498 K in optB88-vdW (solid MoO2), and only the favouring of that solid keeps this from counting. How much of it would form wasn't calculated. With O2 or O3 alone, all 12 checked published processes of Co, Cu, Ni and W gave oxides, which can't grow in these cycles, so the growth of metallic Mo is probably false. At 350 °C in rev-vdW-DF2 the deposit rises in step with the precursor's dose, though the precursor alone deposits almost nothing. That run has only the shared steps, and may crowd the precursor's own O, N or Si differently, so either result may be false. The precursor's carbon has no sink in the model's main runs, so any that stays shuts the face, and limits the growth by assumption. A lack of deposition by the precursor alone, or a window's upper end, is therefore no sign that it's stable. In the other limit, if its carbon can also become graphite with no barrier, which may be too easy, the precursor alone first goes on depositing at 225 °C in rev-vdW-DF2. Only bare C atoms and chains become graphite, so any other fragments can jam the face, and delay that by over 100 K. Growth counts as self-limited at 650 °C in RPBE, though it's unlimited at a lower temperature. Only thresholds tell the two apart, so it may still rise in step with the dose. Near or below the simulated amounts of O*, DFT's layers rebuild the face or react, so their saturation is unsure, and a real face may go on reacting.", "RPBE": 423.0}, {"member": "O2 and then CH3OH", "note": "With shared crowding, none. The cycles already deposit from 423 K in r²SCAN+rVV10 (solid MoO2) and 448 K in optB88-vdW (solid Mo2C), and only the favouring of that solid keeps this from counting. How much of it would form wasn't calculated. At 275 °C rev-vdW-DF2 favours solid C after Mo(C6H6)(CO)3, by 0.57 eV an atom; and MoO2 after O2, by 1.62 eV an atom; and MoC after CH3OH, by 0.34 eV an atom. The model keeps such atoms on top, for another dose to remove, so a real film may be less pure, or that solid. The precursor's carbon has no sink in the model's main runs, so any that stays shuts the face, and limits the growth by assumption. A lack of deposition by the precursor alone, or a window's upper end, is therefore no sign that it's stable. In the other limit, if its carbon can also become graphite with no barrier, which may be too easy, the precursor alone first goes on depositing at 225 °C in rev-vdW-DF2. Only bare C atoms and chains become graphite, so any other fragments can jam the face, and delay that by over 100 K. Growth counts as self-limited at 600 to 650 °C in RPBE, though it's unlimited at a lower temperature. Only thresholds tell the two apart, so it may still rise in step with the dose. Growth counts as self-limited at 425 to 500 °C in rev-vdW-DF2, but may not be saturated, since at up to 100 K less the deposit rises steeply with a longer dose. At 150 to 175 °C in r²SCAN+rVV10 the cycles don't settle, but swing, and their mean is given. Such swings need the model's uniform layer, and may not be real. Near or below the simulated amounts of O*, DFT's layers rebuild the face or react, so their saturation is unsure, and a real face may go on reacting.", "rev-vdW-DF2": 473.0, "r²SCAN+rVV10": 523.0, "optB88-vdW": 498.0, "RPBE": 373.0}, {"member": "O2 and then H2", "note": "None up to 923 K in rev-vdW-DF2, r²SCAN+rVV10 and optB88-vdW. In optB88-vdW it may lie at a temperature above 673 K whose equations couldn't be integrated. The cycles already deposit from 523 K in rev-vdW-DF2 (solid MoO2), 548 K in r²SCAN+rVV10 (solid MoO2) and 498 K in optB88-vdW (solid MoO2), and only the favouring of that solid keeps this from counting. How much of it would form wasn't calculated. The precursor's carbon has no sink in the model's main runs, so any that stays shuts the face, and limits the growth by assumption. A lack of deposition by the precursor alone, or a window's upper end, is therefore no sign that it's stable. In the other limit, if its carbon can also become graphite with no barrier, which may be too easy, the precursor alone first goes on depositing at 225 °C in rev-vdW-DF2. Only bare C atoms and chains become graphite, so any other fragments can jam the face, and delay that by over 100 K. Growth counts as self-limited at 650 °C in RPBE, though it's unlimited at a lower temperature. Only thresholds tell the two apart, so it may still rise in step with the dose. Growth counts as self-limited at 450 °C in r²SCAN+rVV10, but may not be saturated, since at up to 100 K less the deposit rises steeply with a longer dose. Near or below the simulated amounts of O*, DFT's layers rebuild the face or react, so their saturation is unsure, and a real face may go on reacting.", "RPBE": 423.0}, {"member": "O2 and then NH3", "note": "None up to 923 K in rev-vdW-DF2, r²SCAN+rVV10 and optB88-vdW. In optB88-vdW it may lie at a temperature above 673 K whose equations couldn't be integrated. The cycles already deposit from 623 K in rev-vdW-DF2 (solid MoO2), 548 K in r²SCAN+rVV10 (solid MoO2) and 498 K in optB88-vdW (solid MoO2), and only the favouring of that solid keeps this from counting. How much of it would form wasn't calculated. At 350 °C in rev-vdW-DF2 the deposit rises in step with the precursor's dose, though the precursor alone deposits almost nothing. That run has only the shared steps, and may crowd the precursor's own O, N or Si differently, so either result may be false. The precursor's carbon has no sink in the model's main runs, so any that stays shuts the face, and limits the growth by assumption. A lack of deposition by the precursor alone, or a window's upper end, is therefore no sign that it's stable. In the other limit, if its carbon can also become graphite with no barrier, which may be too easy, the precursor alone first goes on depositing at 225 °C in rev-vdW-DF2. Only bare C atoms and chains become graphite, so any other fragments can jam the face, and delay that by over 100 K. Growth counts as self-limited at 650 °C in RPBE, though it's unlimited at a lower temperature. Only thresholds tell the two apart, so it may still rise in step with the dose. Near or below the simulated amounts of O*, DFT's layers rebuild the face or react, so their saturation is unsure, and a real face may go on reacting.", "RPBE": 423.0}, {"member": "O3", "note": "None up to 923 K in rev-vdW-DF2, r²SCAN+rVV10 and optB88-vdW. In optB88-vdW it may lie at a temperature above 673 K whose equations couldn't be integrated. The cycles already deposit from 623 K in rev-vdW-DF2 (solid MoO2), 548 K in r²SCAN+rVV10 (solid MoO2) and 498 K in optB88-vdW (solid MoO2), and only the favouring of that solid keeps this from counting. How much of it would form wasn't calculated. With O2 or O3 alone, all 12 checked published processes of Co, Cu, Ni and W gave oxides, which can't grow in these cycles, so the growth of metallic Mo is probably false. At 350 °C in rev-vdW-DF2 the deposit rises in step with the precursor's dose, though the precursor alone deposits almost nothing. That run has only the shared steps, and may crowd the precursor's own O, N or Si differently, so either result may be false. The precursor's carbon has no sink in the model's main runs, so any that stays shuts the face, and limits the growth by assumption. A lack of deposition by the precursor alone, or a window's upper end, is therefore no sign that it's stable. In the other limit, if its carbon can also become graphite with no barrier, which may be too easy, the precursor alone first goes on depositing at 225 °C in rev-vdW-DF2. Only bare C atoms and chains become graphite, so any other fragments can jam the face, and delay that by over 100 K. Growth counts as self-limited at 650 °C in RPBE, though it's unlimited at a lower temperature. Only thresholds tell the two apart, so it may still rise in step with the dose. Near or below the simulated amounts of O*, DFT's layers rebuild the face or react, so their saturation is unsure, and a real face may go on reacting.", "RPBE": 423.0}, {"member": "O3 and then H2", "note": "None up to 923 K in rev-vdW-DF2, r²SCAN+rVV10 and optB88-vdW. In optB88-vdW it may lie at a temperature above 673 K whose equations couldn't be integrated. The cycles already deposit from 523 K in rev-vdW-DF2 (solid MoO2), 548 K in r²SCAN+rVV10 (solid MoO2) and 498 K in optB88-vdW (solid MoO2), and only the favouring of that solid keeps this from counting. How much of it would form wasn't calculated. The precursor's carbon has no sink in the model's main runs, so any that stays shuts the face, and limits the growth by assumption. A lack of deposition by the precursor alone, or a window's upper end, is therefore no sign that it's stable. In the other limit, if its carbon can also become graphite with no barrier, which may be too easy, the precursor alone first goes on depositing at 225 °C in rev-vdW-DF2. Only bare C atoms and chains become graphite, so any other fragments can jam the face, and delay that by over 100 K. Growth counts as self-limited at 650 °C in RPBE, though it's unlimited at a lower temperature. Only thresholds tell the two apart, so it may still rise in step with the dose. Growth counts as self-limited at 450 °C in r²SCAN+rVV10, but may not be saturated, since at up to 100 K less the deposit rises steeply with a longer dose. Near or below the simulated amounts of O*, DFT's layers rebuild the face or react, so their saturation is unsure, and a real face may go on reacting.", "RPBE": 423.0}, {"member": "chd", "note": "None up to 923 K in rev-vdW-DF2, r²SCAN+rVV10, optB88-vdW and RPBE. In optB88-vdW it may lie at a temperature above 673 K whose equations couldn't be integrated. The cycles already deposit from 473 K in optB88-vdW (solid C) and 373 K in RPBE (solid C), and only the favouring of that solid keeps this from counting. How much of it would form wasn't calculated. The precursor's carbon has no sink in the model's main runs, so any that stays shuts the face, and limits the growth by assumption. A lack of deposition by the precursor alone, or a window's upper end, is therefore no sign that it's stable. In the other limit, if its carbon can also become graphite with no barrier, which may be too easy, the precursor alone first goes on depositing at 225 °C in rev-vdW-DF2. Only bare C atoms and chains become graphite, so any other fragments can jam the face, and delay that by over 100 K. Growth counts as self-limited at 425 to 450 °C in optB88-vdW; 175 to 325 and 425 °C in RPBE, though it's unlimited at a lower temperature. Only thresholds tell the two apart, so it may still rise in step with the dose."}]}, {"quantity": "the width of the film's window of self-limited growth up to 400 °C, in K (25 for each temperature in it)", "methods_and_checks": ["Our own mean-field simulations of thermal ALD on one face of the film, every 25 °C from 50 to 650 °C, with rate constants from plane-wave DFT: rev-vdW-DF2's structures and vibrations, and each functional's single points. Doses are 10 Pa of the precursor for 2 s and 100 Pa of each co-reactant for 10 s. optB88-vdW is close kin to rev-vdW-DF2, and RPBE has no dispersion, which can give a molecule a false barrier to landing. The model has only the film's own surface and buries free carbon only where a quantity says so, so it can miss the decomposition that ends a real window. It assumes that by-products never return, so that an uphill cycle can run, that a dose of Si or B limits itself, and that just one layer of a compound film can react in a cycle, and mixes freely. It also assumes that H and a co-reactant's own species don't crowd the precursor's, though in DFT's layers they do. Many windows rest on that, so a note gives rev-vdW-DF2's value with shared crowding where it differs. Each cycle has its own list of steps, whose choice can change a carbon-bearing precursor's growth hundreds of times, and decide whether there is any. A full layer can jam, since a step's products need their whole size in it, which can give a false lack of growth. Growth can be very sensitive to those sizes: making one residue 7% smaller cut one cycle's a hundredfold, and giving fragments that differ only in H their own sizes, in place of one, moved some onsets by over 200 K, in several functionals alike. Growth counts as the film's where it's near its composition, the precursor doesn't go on depositing with its residues, and no one foreign solid stays favoured, with over one atom a nm² of its foreign elements on the face, through all the doses (in unlimited growth, the precursor's) of the last cycle, or of most of the last ones where they swing. One usually is after some dose, so a real film may be impure. Growth doesn't count as self-limited where a longer dose of the precursor, or of a co-reactant with Al or Zn, was found to raise the deposit steeply, to several layers. All four functionals put every checked deposition from a halide, a carbonyl or RuO4 too far uphill, by about half of its enthalpy's mean size, so a lack of growth, or etching, may be false even where they agree. This model missed our pass mark against published processes (70% of each outcome right, and temperatures within 50 K, better than guessing their median and 75% in order). So did an earlier version, whose cases guided its changes. It ran at its own doses, on flat faces, and is fitted to no case, but wasn't built blind to any. Growth counted, self-limited or not, at any temperature that the paper tried, unless one foreign solid stayed favoured. The figures are rev-vdW-DF2's. Its new cases are too few for a pass. Of 6 processes that grew the metal, it grew it in 3, but all of those are just old cases with one more dose. In 6 that grew an oxide or a nitride, it grew no metal, but nothing else either. For 7 precursors, its temperatures of decomposition were a mean 219 K from the published ones (42% of the absolute temperature; +162 K with its sign), or 120 K (23%; +40 K) if their carbon can become graphite, against 85 K for guessing their median. Many of the published ones are only upper bounds, and one is disputed. On the old cases, which are no test of the changes, it grew the metal in 19 of the 24 that did (RPBE in 4, and rev-vdW-DF2 in 2 if every adsorbate crowds every other), and wrongly in 3 of the 11 that didn't. It was off by 78 K (16%; +58 K) in 18 lowest reported temperatures of growth, against 47 K for guessing, and by 267 K (50%; +255 K) in 8 of decomposition, or 126 K (24%; +37 K) with graphite, against 86 K. Temperatures outside 50 to 650 °C count as those ends, and without graphite 9 of the 15 precursors didn't decompose below 650 °C. Most of the processes that grew the metal burn the ligands of Ru, Rh or Ir, and none confirms the model's growth from a chloride, or of a silicide or an aluminide. The model also missed our pass mark on published processes for Co, Cu, Ni, Pt, W and four nitrides, with no silicide or aluminide among them. They were listed beforehand, but the model was then changed after runs on closely related cycles, and a few weren't calculated. In rev-vdW-DF2 it grew the metal in 13 of 15 that did (7 if every adsorbate crowds every other, and 4 in RPBE), though two of those were only a Cu precursor's own decomposition. The count stayed at 13 until more of nitrogen's steps were added, which made it 14, but that came after these results had been seen, so the gain is no test. It grew the metal in just 2 of 12 more that had been set aside as poorer tests. It grew a conducting nitride in 2 of 10 that did, and only from 450 °C. Of 28 that gave an oxide, another nitride or nothing, it wrongly grew the conductor in 11 (4 with that crowding), and nothing in 14. With O₂ or O₃ as the only co-reactant, all 12 processes of Co, Cu, Ni and W really gave oxides, but it gave the metal in 7. It was off by a mean 122 K (23% of the absolute temperature; +89 K with its sign) in 11 lowest reported temperatures of growth, most of all on the nitrides, against 79 K for guessing their median. In 11 temperatures of decomposition, many only bounds and none on Cu or Ni, it was off by 264 K (51%; +264 K), or 135 K (26%; +84 K) with graphite, against 66 K. Those figures count as 650 °C the 2 that didn't grow below that, and the 7 that didn't decompose (1 with graphite)."], "members": [{"member": "(CH3)2NNH2", "note": "The precursor's carbon has no sink in the model's main runs, so any that stays shuts the face, and limits the growth by assumption. A lack of deposition by the precursor alone, or a window's upper end, is therefore no sign that it's stable. In the other limit, if its carbon can also become graphite with no barrier, which may be too easy, the precursor alone first goes on depositing at 225 °C in rev-vdW-DF2. Only bare C atoms and chains become graphite, so any other fragments can jam the face, and delay that by over 100 K. Growth counts as self-limited at 425 °C in RPBE, though it's unlimited at a lower temperature. Only thresholds tell the two apart, so it may still rise in step with the dose.", "rev-vdW-DF2": 0.0, "r²SCAN+rVV10": 0.0, "optB88-vdW": 0.0, "RPBE": 0.0}, {"member": "(CH3)3CNH2", "note": "The precursor's carbon has no sink in the model's main runs, so any that stays shuts the face, and limits the growth by assumption. A lack of deposition by the precursor alone, or a window's upper end, is therefore no sign that it's stable. In the other limit, if its carbon can also become graphite with no barrier, which may be too easy, the precursor alone first goes on depositing at 225 °C in rev-vdW-DF2. Only bare C atoms and chains become graphite, so any other fragments can jam the face, and delay that by over 100 K. Growth counts as self-limited at 425 to 450 °C in optB88-vdW; 200 to 325 and 425 °C in RPBE, though it's unlimited at a lower temperature. Only thresholds tell the two apart, so it may still rise in step with the dose.", "rev-vdW-DF2": 0.0, "r²SCAN+rVV10": 0.0, "optB88-vdW": 0.0, "RPBE": 0.0}, {"member": "CH3CH(CH3)OH", "note": "The precursor's carbon has no sink in the model's main runs, so any that stays shuts the face, and limits the growth by assumption. A lack of deposition by the precursor alone, or a window's upper end, is therefore no sign that it's stable. In the other limit, if its carbon can also become graphite with no barrier, which may be too easy, the precursor alone first goes on depositing at 225 °C in rev-vdW-DF2. Only bare C atoms and chains become graphite, so any other fragments can jam the face, and delay that by over 100 K. Growth counts as self-limited at 425, 500 to 525 and 575 to 600 °C in optB88-vdW; 200 to 325 °C in RPBE, though it's unlimited at a lower temperature. Only thresholds tell the two apart, so it may still rise in step with the dose.", "rev-vdW-DF2": 0.0, "r²SCAN+rVV10": 0.0, "optB88-vdW": 0.0, "RPBE": 0.0}, {"member": "CH3CH2I and then H2", "note": "The precursor's carbon has no sink in the model's main runs, so any that stays shuts the face, and limits the growth by assumption. A lack of deposition by the precursor alone, or a window's upper end, is therefore no sign that it's stable. In the other limit, if its carbon can also become graphite with no barrier, which may be too easy, the precursor alone first goes on depositing at 225 °C in rev-vdW-DF2. Only bare C atoms and chains become graphite, so any other fragments can jam the face, and delay that by over 100 K. Growth counts as self-limited at 200 to 225 and 325 to 650 °C in RPBE, though it's unlimited at a lower temperature. Only thresholds tell the two apart, so it may still rise in step with the dose.", "rev-vdW-DF2": 0.0, "r²SCAN+rVV10": 0.0, "optB88-vdW": 0.0, "RPBE": 0.0}, {"member": "CH3CH2OH", "note": "The precursor's carbon has no sink in the model's main runs, so any that stays shuts the face, and limits the growth by assumption. A lack of deposition by the precursor alone, or a window's upper end, is therefore no sign that it's stable. In the other limit, if its carbon can also become graphite with no barrier, which may be too easy, the precursor alone first goes on depositing at 225 °C in rev-vdW-DF2. Only bare C atoms and chains become graphite, so any other fragments can jam the face, and delay that by over 100 K. Growth counts as self-limited at 200 to 275 °C in RPBE, though it's unlimited at a lower temperature. Only thresholds tell the two apart, so it may still rise in step with the dose.", "rev-vdW-DF2": 0.0, "r²SCAN+rVV10": 0.0, "optB88-vdW": 0.0, "RPBE": 0.0}, {"member": "CH3OH", "note": "The precursor's carbon has no sink in the model's main runs, so any that stays shuts the face, and limits the growth by assumption. A lack of deposition by the precursor alone, or a window's upper end, is therefore no sign that it's stable. In the other limit, if its carbon can also become graphite with no barrier, which may be too easy, the precursor alone first goes on depositing at 225 °C in rev-vdW-DF2. Only bare C atoms and chains become graphite, so any other fragments can jam the face, and delay that by over 100 K. Growth counts as self-limited at 200, 325 and 600 to 650 °C in RPBE, though it's unlimited at a lower temperature. Only thresholds tell the two apart, so it may still rise in step with the dose. Near or below the simulated amounts of C*, DFT's layers rebuild the face or react, so their saturation is unsure, and a real face may go on reacting.", "rev-vdW-DF2": 0.0, "r²SCAN+rVV10": 0.0, "optB88-vdW": 0.0, "RPBE": 0.0}, {"member": "H2", "note": "The precursor's carbon has no sink in the model's main runs, so any that stays shuts the face, and limits the growth by assumption. A lack of deposition by the precursor alone, or a window's upper end, is therefore no sign that it's stable. In the other limit, if its carbon can also become graphite with no barrier, which may be too easy, the precursor alone first goes on depositing at 225 °C in rev-vdW-DF2. Only bare C atoms and chains become graphite, so any other fragments can jam the face, and delay that by over 100 K. Growth counts as self-limited at 175 to 650 °C in RPBE, though it's unlimited at a lower temperature. Only thresholds tell the two apart, so it may still rise in step with the dose. At 325 to 375 °C in r²SCAN+rVV10 the cycles don't settle, but swing, and their mean is given. Such swings need the model's uniform layer, and may not be real.", "rev-vdW-DF2": 0.0, "r²SCAN+rVV10": 0.0, "optB88-vdW": 0.0, "RPBE": 0.0}, {"member": "H2O", "note": "The precursor's carbon has no sink in the model's main runs, so any that stays shuts the face, and limits the growth by assumption. A lack of deposition by the precursor alone, or a window's upper end, is therefore no sign that it's stable. In the other limit, if its carbon can also become graphite with no barrier, which may be too easy, the precursor alone first goes on depositing at 225 °C in rev-vdW-DF2. Only bare C atoms and chains become graphite, so any other fragments can jam the face, and delay that by over 100 K. Growth counts as self-limited at 450 to 500 °C in rev-vdW-DF2; 175 to 450 and 650 °C in RPBE, though it's unlimited at a lower temperature. Only thresholds tell the two apart, so it may still rise in step with the dose. Growth counts as self-limited at 450 to 525 °C in r²SCAN+rVV10, but may not be saturated, since at up to 100 K less the deposit rises steeply with a longer dose. At 275 and 350 °C in r²SCAN+rVV10 the cycles don't settle, but swing, and their mean is given. Such swings need the model's uniform layer, and may not be real. Near or below the simulated amounts of O*, DFT's layers rebuild the face or react, so their saturation is unsure, and a real face may go on reacting.", "rev-vdW-DF2": 0.0, "r²SCAN+rVV10": 0.0, "optB88-vdW": 0.0, "RPBE": 0.0}, {"member": "H2O2", "note": "At 350 °C in rev-vdW-DF2 the deposit rises in step with the precursor's dose, though the precursor alone deposits almost nothing. That run has only the shared steps, and may crowd the precursor's own O, N or Si differently, so either result may be false. The precursor's carbon has no sink in the model's main runs, so any that stays shuts the face, and limits the growth by assumption. A lack of deposition by the precursor alone, or a window's upper end, is therefore no sign that it's stable. In the other limit, if its carbon can also become graphite with no barrier, which may be too easy, the precursor alone first goes on depositing at 225 °C in rev-vdW-DF2. Only bare C atoms and chains become graphite, so any other fragments can jam the face, and delay that by over 100 K. Growth counts as self-limited at 650 °C in RPBE, though it's unlimited at a lower temperature. Only thresholds tell the two apart, so it may still rise in step with the dose. Near or below the simulated amounts of O*, DFT's layers rebuild the face or react, so their saturation is unsure, and a real face may go on reacting.", "rev-vdW-DF2": 0.0, "r²SCAN+rVV10": 0.0, "optB88-vdW": 0.0, "RPBE": 0.0}, {"member": "HCHO", "note": "The precursor's carbon has no sink in the model's main runs, so any that stays shuts the face, and limits the growth by assumption. A lack of deposition by the precursor alone, or a window's upper end, is therefore no sign that it's stable. In the other limit, if its carbon can also become graphite with no barrier, which may be too easy, the precursor alone first goes on depositing at 225 °C in rev-vdW-DF2. Only bare C atoms and chains become graphite, so any other fragments can jam the face, and delay that by over 100 K. Growth counts as self-limited at 575 to 650 °C in r²SCAN+rVV10, but may not be saturated, since at up to 100 K less the deposit rises steeply with a longer dose. Near or below the simulated amounts of O*, DFT's layers rebuild the face or react, so their saturation is unsure, and a real face may go on reacting.", "rev-vdW-DF2": 0.0, "r²SCAN+rVV10": 0.0, "optB88-vdW": 0.0, "RPBE": 0.0}, {"member": "HCOOH", "note": "With shared crowding, 0 K. The precursor's own deposition leaves 0 K of rev-vdW-DF2's window if its carbon can also become graphite with no barrier. At 350 °C rev-vdW-DF2 favours solid C after Mo(C6H6)(CO)3, by 0.48 eV an atom; and MoO2 after HCOOH, by 0.63 eV an atom. The model keeps such atoms on top, for another dose to remove, so a real film may be less pure, or that solid. The precursor's carbon has no sink in the model's main runs, so any that stays shuts the face, and limits the growth by assumption. A lack of deposition by the precursor alone, or a window's upper end, is therefore no sign that it's stable. In the other limit, if its carbon can also become graphite with no barrier, which may be too easy, the precursor alone first goes on depositing at 225 °C in rev-vdW-DF2. Only bare C atoms and chains become graphite, so any other fragments can jam the face, and delay that by over 100 K. Growth counts as self-limited at 425 to 500 °C in rev-vdW-DF2; 175, 225 to 275 and 650 °C in RPBE, though it's unlimited at a lower temperature. Only thresholds tell the two apart, so it may still rise in step with the dose. Growth counts as self-limited at 450 to 525 °C in r²SCAN+rVV10, but may not be saturated, since at up to 100 K less the deposit rises steeply with a longer dose. At 200 °C in rev-vdW-DF2; 225 °C in r²SCAN+rVV10; 175 °C in optB88-vdW the cycles don't settle, but swing, and their mean is given. Such swings need the model's uniform layer, and may not be real. Near or below the simulated amounts of O*, DFT's layers rebuild the face or react, so their saturation is unsure, and a real face may go on reacting.", "rev-vdW-DF2": 25.0, "r²SCAN+rVV10": 0.0, "optB88-vdW": 0.0, "RPBE": 0.0}, {"member": "HI and then H2", "note": "The precursor's carbon has no sink in the model's main runs, so any that stays shuts the face, and limits the growth by assumption. A lack of deposition by the precursor alone, or a window's upper end, is therefore no sign that it's stable. In the other limit, if its carbon can also become graphite with no barrier, which may be too easy, the precursor alone first goes on depositing at 225 °C in rev-vdW-DF2. Only bare C atoms and chains become graphite, so any other fragments can jam the face, and delay that by over 100 K. Growth counts as self-limited at 350 to 525 and 575 to 650 °C in optB88-vdW; 175 to 650 °C in RPBE, though it's unlimited at a lower temperature. Only thresholds tell the two apart, so it may still rise in step with the dose. At 375 °C in r²SCAN+rVV10 the cycles don't settle, but swing, and their mean is given. Such swings need the model's uniform layer, and may not be real.", "rev-vdW-DF2": 0.0, "r²SCAN+rVV10": 0.0, "optB88-vdW": 0.0, "RPBE": 0.0}, {"member": "N2H4", "note": "The precursor's carbon has no sink in the model's main runs, so any that stays shuts the face, and limits the growth by assumption. A lack of deposition by the precursor alone, or a window's upper end, is therefore no sign that it's stable. In the other limit, if its carbon can also become graphite with no barrier, which may be too easy, the precursor alone first goes on depositing at 225 °C in rev-vdW-DF2. Only bare C atoms and chains become graphite, so any other fragments can jam the face, and delay that by over 100 K. Growth counts as self-limited at 500 to 650 °C in rev-vdW-DF2; 575 to 650 °C in r²SCAN+rVV10; 200 to 650 °C in RPBE, though it's unlimited at a lower temperature. Only thresholds tell the two apart, so it may still rise in step with the dose. Growth counts as self-limited at 475 °C in r²SCAN+rVV10, but may not be saturated, since at up to 100 K less the deposit rises steeply with a longer dose. Near or below the simulated amounts of NH* and N*, DFT's layers rebuild the face or react, so their saturation is unsure, and a real face may go on reacting.", "rev-vdW-DF2": 0.0, "r²SCAN+rVV10": 0.0, "optB88-vdW": 0.0, "RPBE": 0.0}, {"member": "N2O", "note": "At 350 °C in rev-vdW-DF2 the deposit rises in step with the precursor's dose, though the precursor alone deposits almost nothing. That run has only the shared steps, and may crowd the precursor's own O, N or Si differently, so either result may be false. The precursor's carbon has no sink in the model's main runs, so any that stays shuts the face, and limits the growth by assumption. A lack of deposition by the precursor alone, or a window's upper end, is therefore no sign that it's stable. In the other limit, if its carbon can also become graphite with no barrier, which may be too easy, the precursor alone first goes on depositing at 225 °C in rev-vdW-DF2. Only bare C atoms and chains become graphite, so any other fragments can jam the face, and delay that by over 100 K. Growth counts as self-limited at 650 °C in RPBE, though it's unlimited at a lower temperature. Only thresholds tell the two apart, so it may still rise in step with the dose. Near or below the simulated amounts of O*, DFT's layers rebuild the face or react, so their saturation is unsure, and a real face may go on reacting.", "rev-vdW-DF2": 0.0, "r²SCAN+rVV10": 0.0, "optB88-vdW": 0.0, "RPBE": 0.0}, {"member": "NH3", "note": "The precursor's carbon has no sink in the model's main runs, so any that stays shuts the face, and limits the growth by assumption. A lack of deposition by the precursor alone, or a window's upper end, is therefore no sign that it's stable. In the other limit, if its carbon can also become graphite with no barrier, which may be too easy, the precursor alone first goes on depositing at 225 °C in rev-vdW-DF2. Only bare C atoms and chains become graphite, so any other fragments can jam the face, and delay that by over 100 K. Growth counts as self-limited at 650 °C in optB88-vdW; 200 to 325 and 425 to 650 °C in RPBE, though it's unlimited at a lower temperature. Only thresholds tell the two apart, so it may still rise in step with the dose.", "rev-vdW-DF2": 0.0, "r²SCAN+rVV10": 0.0, "optB88-vdW": 0.0, "RPBE": 0.0}, {"member": "NH3 and then H2", "note": "The precursor's carbon has no sink in the model's main runs, so any that stays shuts the face, and limits the growth by assumption. A lack of deposition by the precursor alone, or a window's upper end, is therefore no sign that it's stable. In the other limit, if its carbon can also become graphite with no barrier, which may be too easy, the precursor alone first goes on depositing at 225 °C in rev-vdW-DF2. Only bare C atoms and chains become graphite, so any other fragments can jam the face, and delay that by over 100 K. Growth counts as self-limited at 650 °C in optB88-vdW; 175 to 650 °C in RPBE, though it's unlimited at a lower temperature. Only thresholds tell the two apart, so it may still rise in step with the dose.", "rev-vdW-DF2": 0.0, "r²SCAN+rVV10": 0.0, "optB88-vdW": 0.0, "RPBE": 0.0}, {"member": "O2", "note": "With O2 or O3 alone, all 12 checked published processes of Co, Cu, Ni and W gave oxides, which can't grow in these cycles, so the growth of metallic Mo is probably false. At 350 °C in rev-vdW-DF2 the deposit rises in step with the precursor's dose, though the precursor alone deposits almost nothing. That run has only the shared steps, and may crowd the precursor's own O, N or Si differently, so either result may be false. The precursor's carbon has no sink in the model's main runs, so any that stays shuts the face, and limits the growth by assumption. A lack of deposition by the precursor alone, or a window's upper end, is therefore no sign that it's stable. In the other limit, if its carbon can also become graphite with no barrier, which may be too easy, the precursor alone first goes on depositing at 225 °C in rev-vdW-DF2. Only bare C atoms and chains become graphite, so any other fragments can jam the face, and delay that by over 100 K. Growth counts as self-limited at 650 °C in RPBE, though it's unlimited at a lower temperature. Only thresholds tell the two apart, so it may still rise in step with the dose. Near or below the simulated amounts of O*, DFT's layers rebuild the face or react, so their saturation is unsure, and a real face may go on reacting.", "rev-vdW-DF2": 0.0, "r²SCAN+rVV10": 0.0, "optB88-vdW": 0.0, "RPBE": 0.0}, {"member": "O2 and then CH3OH", "note": "With shared crowding, 0 K. The precursor's own deposition leaves 25 K of rev-vdW-DF2's window if its carbon can also become graphite with no barrier. At 275 °C rev-vdW-DF2 favours solid C after Mo(C6H6)(CO)3, by 0.57 eV an atom; and MoO2 after O2, by 1.62 eV an atom; and MoC after CH3OH, by 0.34 eV an atom. The model keeps such atoms on top, for another dose to remove, so a real film may be less pure, or that solid. The precursor's carbon has no sink in the model's main runs, so any that stays shuts the face, and limits the growth by assumption. A lack of deposition by the precursor alone, or a window's upper end, is therefore no sign that it's stable. In the other limit, if its carbon can also become graphite with no barrier, which may be too easy, the precursor alone first goes on depositing at 225 °C in rev-vdW-DF2. Only bare C atoms and chains become graphite, so any other fragments can jam the face, and delay that by over 100 K. Growth counts as self-limited at 600 to 650 °C in RPBE, though it's unlimited at a lower temperature. Only thresholds tell the two apart, so it may still rise in step with the dose. Growth counts as self-limited at 425 to 500 °C in rev-vdW-DF2, but may not be saturated, since at up to 100 K less the deposit rises steeply with a longer dose. At 150 to 175 °C in r²SCAN+rVV10 the cycles don't settle, but swing, and their mean is given. Such swings need the model's uniform layer, and may not be real. Near or below the simulated amounts of O*, DFT's layers rebuild the face or react, so their saturation is unsure, and a real face may go on reacting.", "rev-vdW-DF2": 175.0, "r²SCAN+rVV10": 50.0, "optB88-vdW": 25.0, "RPBE": 50.0}, {"member": "O2 and then H2", "note": "The precursor's carbon has no sink in the model's main runs, so any that stays shuts the face, and limits the growth by assumption. A lack of deposition by the precursor alone, or a window's upper end, is therefore no sign that it's stable. In the other limit, if its carbon can also become graphite with no barrier, which may be too easy, the precursor alone first goes on depositing at 225 °C in rev-vdW-DF2. Only bare C atoms and chains become graphite, so any other fragments can jam the face, and delay that by over 100 K. Growth counts as self-limited at 650 °C in RPBE, though it's unlimited at a lower temperature. Only thresholds tell the two apart, so it may still rise in step with the dose. Growth counts as self-limited at 450 °C in r²SCAN+rVV10, but may not be saturated, since at up to 100 K less the deposit rises steeply with a longer dose. Near or below the simulated amounts of O*, DFT's layers rebuild the face or react, so their saturation is unsure, and a real face may go on reacting.", "rev-vdW-DF2": 0.0, "r²SCAN+rVV10": 0.0, "optB88-vdW": 0.0, "RPBE": 0.0}, {"member": "O2 and then NH3", "note": "At 350 °C in rev-vdW-DF2 the deposit rises in step with the precursor's dose, though the precursor alone deposits almost nothing. That run has only the shared steps, and may crowd the precursor's own O, N or Si differently, so either result may be false. The precursor's carbon has no sink in the model's main runs, so any that stays shuts the face, and limits the growth by assumption. A lack of deposition by the precursor alone, or a window's upper end, is therefore no sign that it's stable. In the other limit, if its carbon can also become graphite with no barrier, which may be too easy, the precursor alone first goes on depositing at 225 °C in rev-vdW-DF2. Only bare C atoms and chains become graphite, so any other fragments can jam the face, and delay that by over 100 K. Growth counts as self-limited at 650 °C in RPBE, though it's unlimited at a lower temperature. Only thresholds tell the two apart, so it may still rise in step with the dose. Near or below the simulated amounts of O*, DFT's layers rebuild the face or react, so their saturation is unsure, and a real face may go on reacting.", "rev-vdW-DF2": 0.0, "r²SCAN+rVV10": 0.0, "optB88-vdW": 0.0, "RPBE": 0.0}, {"member": "O3", "note": "With O2 or O3 alone, all 12 checked published processes of Co, Cu, Ni and W gave oxides, which can't grow in these cycles, so the growth of metallic Mo is probably false. At 350 °C in rev-vdW-DF2 the deposit rises in step with the precursor's dose, though the precursor alone deposits almost nothing. That run has only the shared steps, and may crowd the precursor's own O, N or Si differently, so either result may be false. The precursor's carbon has no sink in the model's main runs, so any that stays shuts the face, and limits the growth by assumption. A lack of deposition by the precursor alone, or a window's upper end, is therefore no sign that it's stable. In the other limit, if its carbon can also become graphite with no barrier, which may be too easy, the precursor alone first goes on depositing at 225 °C in rev-vdW-DF2. Only bare C atoms and chains become graphite, so any other fragments can jam the face, and delay that by over 100 K. Growth counts as self-limited at 650 °C in RPBE, though it's unlimited at a lower temperature. Only thresholds tell the two apart, so it may still rise in step with the dose. Near or below the simulated amounts of O*, DFT's layers rebuild the face or react, so their saturation is unsure, and a real face may go on reacting.", "rev-vdW-DF2": 0.0, "r²SCAN+rVV10": 0.0, "optB88-vdW": 0.0, "RPBE": 0.0}, {"member": "O3 and then H2", "note": "The precursor's carbon has no sink in the model's main runs, so any that stays shuts the face, and limits the growth by assumption. A lack of deposition by the precursor alone, or a window's upper end, is therefore no sign that it's stable. In the other limit, if its carbon can also become graphite with no barrier, which may be too easy, the precursor alone first goes on depositing at 225 °C in rev-vdW-DF2. Only bare C atoms and chains become graphite, so any other fragments can jam the face, and delay that by over 100 K. Growth counts as self-limited at 650 °C in RPBE, though it's unlimited at a lower temperature. Only thresholds tell the two apart, so it may still rise in step with the dose. Growth counts as self-limited at 450 °C in r²SCAN+rVV10, but may not be saturated, since at up to 100 K less the deposit rises steeply with a longer dose. Near or below the simulated amounts of O*, DFT's layers rebuild the face or react, so their saturation is unsure, and a real face may go on reacting.", "rev-vdW-DF2": 0.0, "r²SCAN+rVV10": 0.0, "optB88-vdW": 0.0, "RPBE": 0.0}, {"member": "chd", "note": "The precursor's carbon has no sink in the model's main runs, so any that stays shuts the face, and limits the growth by assumption. A lack of deposition by the precursor alone, or a window's upper end, is therefore no sign that it's stable. In the other limit, if its carbon can also become graphite with no barrier, which may be too easy, the precursor alone first goes on depositing at 225 °C in rev-vdW-DF2. Only bare C atoms and chains become graphite, so any other fragments can jam the face, and delay that by over 100 K. Growth counts as self-limited at 425 to 450 °C in optB88-vdW; 175 to 325 and 425 °C in RPBE, though it's unlimited at a lower temperature. Only thresholds tell the two apart, so it may still rise in step with the dose.", "rev-vdW-DF2": 0.0, "r²SCAN+rVV10": 0.0, "optB88-vdW": 0.0, "RPBE": 0.0}], "agreement": {"margin": 25.0, "all methods but RPBE": {"on_each_member's_sign": {"agree": 0, "disagree": 0, "too_close_to_tell": 23}, "on_each_pair's_order": {"agree": 0, "disagree": 0, "too_close_to_tell": 253}}, "all methods": {"on_each_member's_sign": {"agree": 0, "disagree": 0, "too_close_to_tell": 23}, "on_each_pair's_order": {"agree": 0, "disagree": 0, "too_close_to_tell": 253}}, "r²SCAN+rVV10 against rev-vdW-DF2": {"on_each_member's_sign": {"agree": 1, "disagree": 0, "too_close_to_tell": 22}, "on_each_pair's_order": {"agree": 22, "disagree": 0, "too_close_to_tell": 231}, "mean_difference": -6.52, "mean_absolute_difference_as_percent_of_the_mean_size": null, "mean_absolute_difference_in_changes_between_members_as_percent_of_their_mean_size": null}, "optB88-vdW against rev-vdW-DF2": {"on_each_member's_sign": {"agree": 0, "disagree": 0, "too_close_to_tell": 23}, "on_each_pair's_order": {"agree": 0, "disagree": 0, "too_close_to_tell": 253}, "mean_difference": -7.61, "mean_absolute_difference_as_percent_of_the_mean_size": null, "mean_absolute_difference_in_changes_between_members_as_percent_of_their_mean_size": null}, "RPBE against rev-vdW-DF2": {"on_each_member's_sign": {"agree": 1, "disagree": 0, "too_close_to_tell": 22}, "on_each_pair's_order": {"agree": 22, "disagree": 0, "too_close_to_tell": 231}, "mean_difference": -6.52, "mean_absolute_difference_as_percent_of_the_mean_size": null, "mean_absolute_difference_in_changes_between_members_as_percent_of_their_mean_size": null}}}]}